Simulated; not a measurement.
{"material": "I4/mmm ZrAl₃(001) on Fm-3m NaF(100)", "family": "metals on semiconductors and insulators", "design": {"substrate": "NaF", "film": "ZrAl3", "fit": 1}, "method": "One abrupt interface between two stoichiometric slabs in vacuum, at 0 K, with the film strained to the substrate. Indices are on the axes of each space group's standard setting. Each crystal was relaxed beforehand in r²SCAN+rVV10 in VASP. The learned potential PET-MAD ranked its faces and endings, and with D3 chose the arrangement, and but for magnetic metals and some other magnets set the film's thinning and inner displacements and each slab's far face, which DFT holds as they are. r²SCAN+rVV10 in our DFT code (PAW, 480 eV, dipole correction) relaxed up to 6 Å on each side of the interface, and the same atoms of each slab alone, for up to three pairs of endings. The values are those of the pair with the highest work of separation less the cost of its two cuts, which is the potential's less what the bare slabs gain in DFT. Band edges are those of the unstrained bulk crystals in HSE06, plus any spin–orbit shift from r²SCAN in VASP, lined up by the atoms' potentials in each slab's middle, and followed to the interface along any field there.", "check_against_measurements": {"summary": "The barriers were compared with published measurements on 249 pairs, whatever face was measured and with a pair's two barriers related by its measured gap, and were 0.45 eV off for electrons and 0.53 for holes (root mean square), with the largest misses on wide gaps. Their differences between two substrates under one metal beat predicting none, though for electrons only narrowly without the gaps of over 5 eV, but those between two metals on one substrate didn't: they were 0.44 eV off against 0.38, though 70% of those measured at 0.2 eV or more had the right sign. The works were compared with those of 62 pairs, mostly from liquid drops on ceramics or glass and then raised by 28% (the median by which the solid metals' calculated surface energies exceed their liquids' measured surface tensions), and were 0.76 J/m² too high on average, most of all on nitrides, SiC and diamond, and their differences were worse than predicting none (1.04 against 0.54 J/m²). The dipole is unchecked. Where two metals' barriers were calculated to differ by 0.65 eV or more, the measured difference was typically a third of that, so a ranking of metals is the calculation's, and may not hold in real contacts. The 25 electron barriers that were calculated at 0.6 eV or less, with 1.5 eV or more for holes, were 0.5 eV too low on average. About a fifth of the library was added after this comparison: most of its magnets, ordered alloys and semimetals, every crystal of over 24 atoms, and those with Pr, Nd or a noble gas. Eleven electron barriers with those metals, seven of them Cr's, were then 0.77 eV off, or 0.43 without Cr on BN, which was 2.2 eV too low. Three more were stopped unfinished.", "properties": {"electron barrier": {"bar": "missed, with an error in a change of substrate of 0.63 eV, against a bar of 0.40 and 1.31 for predicting no change", "least_change_taken_as_resolved": "0.65 eV"}, "hole barrier": {"bar": "missed, with an error in a change of substrate of 0.80 eV, against a bar of 0.40 and 1.71 for predicting no change", "least_change_taken_as_resolved": "0.8 eV"}}, "failed": {"a barrier's change between two metals on one substrate": "an error of 0.44 eV, against a bar of 0.40 and 0.38 for predicting no change", "work of separation": "an error in a change of 1.04 J/m², against a bar of 0.45 and 0.54 for predicting no change"}}, "known_limit": "Against measurements of liquid metals on crystals with a gap, this method's works of separation did worse than predicting no change. They are those of ideal, clean faces, and can be many times the measured ones, above all on diamond, SiC and nitrides. Our DFT code often warns that a k-mesh, which is shifted off Γ, lacks the crystal's symmetry. For 107 bulk crystals with that warning, the HSE06 gaps were within 0.1 eV of VASP's. Its effect on the slabs is untested.", "warnings": ["Nothing tests how far the two crystals would react in time, or whether this interface could be grown. Other faces, endings or oxygen contents can give very different values."], "substrate": {"formula": "NaF", "space_group": "Fm-3m", "lattice_lengths_A": [4.546, 4.546, 4.546], "face": "(100)", "cells_in_the_ending": 1, "outer_planes_before_relaxing": "NaF, NaF at 2.3 Å", "on_the_relaxed_bare_face": "each element's outermost atom lies at a depth of 0.0 Å for F and 0.0 Å for Na", "hse06_gap_eV": 8.84, "r2scan_rvv10_gap_without_spin_orbit_coupling_eV": 7.39, "spin_orbit_coupling_included": false, "bare_ionisation_energy_eV": 8.34, "bare_electron_affinity_eV": -0.49}, "film": {"formula": "ZrAl3", "space_group": "I4/mmm", "lattice_lengths_A": [3.994, 3.994, 17.179], "face": "(001)", "cells_in_the_ending": 1, "outer_planes_before_relaxing": "ZrAl, Al₂ at 2.2 Å", "on_the_relaxed_bare_face": "each element's outermost atom lies at a depth of 0.0 Å for Al and 0.2 Å for Zr", "note": "The lattice lengths are the unstrained crystal's, and the bare levels the strained film's.", "bare_work_function_eV": 4.25}, "fit": "5 cells of ZrAl₃(001) on 8 of NaF(100), with [120] along [001], in 82.7 Å² and 208 atoms; the film is strained by +1.8% and +1.8% in the plane and −1.0% along its normal", "values": {"electron_barrier_eV": 1.79, "hole_barrier_eV": 7.05, "work_of_separation_J_per_m2": 0.35, "shortest_distance_across_A": 2.37, "interface_dipole_eV": 2.96}, "standard_errors": {"work_of_separation_J_per_m2": 0.01, "electron_barrier_eV": 0.38, "hole_barrier_eV": 0.38, "interface_dipole_eV": 0.35, "shortest_distance_across_A": 0.26}, "definitions": {"electron_barrier_eV": "The substrate's conduction edge less the Fermi level.", "hole_barrier_eV": "The Fermi level less the substrate's valence edge.", "work_of_separation_J_per_m2": "The energy to part the interface into two relaxed slabs, with the film still strained.", "shortest_distance_across_A": "The shortest distance between an atom of the substrate and one of the film.", "interface_dipole_eV": "How far joining raises the film's levels against the substrate's, from where a common vacuum level puts them.", "standard_errors": "Rough allowances for tied endings, a field in a slab, charge in r²SCAN's bands or a semimetal's gap on the k-mesh. They aren't statistical, and leave out the method's own error."}, "search": ["the learned potential PET-MAD, with D3's dispersion, relaxed 32 placings of 2 pairs of endings, and has a work of separation of 0.56 J/m² for this one", "NaF ends, before relaxing and in one cell of its face, in NaF, NaF at 2.3 Å", "ZrAl₃ ends, before relaxing and in one cell of its face, in ZrAl, Al₂ at 2.2 Å"], "other_endings": ["in the same DFT with ZrAl₃ ending in Al₂, ZrAl at 2.2 Å, which ranks 0.01 J/m² behind: electron barrier 2.54 eV, hole barrier 6.30 eV, dipole +2.25 eV and work of separation 0.36 J/m², with a bare work function of 4.30 eV for ZrAl₃ and Al–F nearest across (its joined cell's furthest atom, of F, moved 1.14 Å)", "another pair of endings ties with the first, in this ranking or in the potential's alone, so its values could have come first"], "bonding": "shortest distance across 2.37 Å (Zr–F, the film's atom first); contacts within 1.17 times their covalent radii and 0.7 Å of both atoms' shortest: Zr–F 4.8 per nm² at 2.37–2.38 Å, Al–Na 6.0 per nm² at 2.92–3.23 Å, Zr–Na 1.2 per nm² at 3.45 Å", "structure": {"cell_A": [[6.429, 6.429, 0.0], [-6.429, 6.429, 0.0], [0.0, 0.0, 48.0]], "symbols": "Na F Na F Na F Na F Na F Na F Na F Na F Na F Na F Na F Na F Na F Na F Na F Na F Na F Na F Na F Na F Na F Na F Na F Na F Na F Na F Na F Na F Na F Na F Na F Na F Na F Na F Na F Na F Na F Na F Na F Na F Na F Na F Na F Na F Na F Na F Na F Na F Na F Na F Na F Na F Na F Na F Na F Na F Na F Na F Na F Na F Na F Na F Na F Na F Al Al Al Zr Al Al Zr Al Al Al Al Zr Al Al Zr Al Al Al Al Zr Al Al Zr Al Al Al Al Zr Al Al Zr Al Al Al Al Zr Al Al Zr Al Al Al Al Zr Al Al Zr Al Al Al Al Zr Al Al Zr Al Al Al Al Zr Al Al Zr Al Al Al Al Zr Al Al Zr Al Al Al Al Zr Al Al Zr Al", "substrate_atoms": 128, "positions_from_the_learned_potential_A": [[-1.61, 4.82, 7.13], [-3.21, 3.21, 7.09], [0.01, 6.43, 9.4], [-1.6, 4.83, 9.41], [-1.61, 4.82, 11.69], [-3.21, 6.43, 11.69], [-3.21, 3.21, 13.97], [-1.61, 4.82, 13.97], [-1.61, 4.82, 16.24], [-0.0, 3.21, 16.24], [3.22, 9.64, 18.51], [-1.59, 4.84, 18.6], [-1.63, 4.85, 20.82], [-3.21, 3.22, 20.93], [-3.21, 3.22, 23.27], [-1.97, 5.05, 23.94], [-1.61, 8.03, 7.13], [-3.21, 6.43, 7.09], [0.01, 9.65, 9.4], [-1.6, 8.04, 9.41], [-1.61, 8.04, 11.69], [3.21, 3.21, 11.69], [-3.21, 6.43, 13.97], [-1.61, 8.04, 13.97], [-1.61, 8.04, 16.24], [-0.0, 6.43, 16.24], [-3.22, 6.44, 18.5], [-1.58, 8.03, 18.59], [-1.58, 8.06, 20.8], [-3.14, 6.48, 20.92], [-3.4, 6.52, 23.2], [-1.37, 8.43, 23.95], [-4.82, 8.03, 7.13], [-6.43, 6.43, 7.09], [-3.21, 9.65, 9.4], [-4.81, 8.04, 9.41], [1.61, 1.61, 11.69], [-0.0, 3.21, 11.69], [0.0, 0.0, 13.97], [1.61, 1.61, 13.97], [1.61, 1.61, 16.24], [-3.21, 6.43, 16.24], [-0.0, 0.01, 18.46], [1.62, 1.63, 18.55], [1.6, 1.63, 20.76], [0.0, 0.01, 20.73], [0.0, 0.01, 22.95], [1.58, 1.65, 22.96], [1.61, 4.82, 7.13], [0.0, 3.21, 7.09], [3.22, 6.43, 9.4], [1.61, 4.83, 9.41], [1.61, 4.82, 11.69], [-0.0, 6.43, 11.69], [0.0, 3.21, 13.97], [1.61, 4.82, 13.97], [1.61, 4.82, 16.24], [3.21, 3.21, 16.24], [-0.01, 3.21, 18.5], [1.59, 4.83, 18.59], [1.59, 4.8, 20.8], [-0.04, 3.29, 20.93], [-0.09, 3.03, 23.2], [1.4, 4.45, 23.95], [1.61, 8.03, 7.13], [0.0, 6.43, 7.09], [-3.21, 3.22, 9.4], [1.61, 8.04, 9.41], [1.61, 8.04, 11.69], [-0.0, 9.64, 11.69], [0.0, 6.43, 13.97], [1.61, 8.04, 13.97], [1.61, 8.04, 16.24], [3.21, 6.43, 16.24], [0.0, 6.43, 18.45], [1.6, 8.01, 18.59], [1.63, 8.02, 20.81], [0.0, 6.43, 21.32], [0.01, 6.43, 23.61], [2.0, 7.82, 23.95], [1.61, 11.25, 7.13], [0.0, 9.64, 7.09], [-3.21, 6.43, 9.4], [-4.81, 4.83, 9.41], [1.61, 11.25, 11.69], [0.0, 0.0, 11.69], [-0.0, 9.64, 13.97], [-4.82, 4.82, 13.97], [1.61, 11.25, 16.24], [-3.21, 3.21, 16.24], [0.02, 9.65, 18.5], [-4.8, 4.82, 18.55], [-4.8, 4.84, 20.76], [0.05, 9.58, 20.92], [0.1, 9.84, 23.19], [-4.78, 4.85, 22.95], [-1.61, 11.25, 7.13], [-3.21, 9.64, 7.09], [-6.42, 6.43, 9.4], [-1.6, 11.25, 9.41], [4.82, 4.82, 11.69], [3.21, 6.43, 11.69], [3.21, 3.21, 13.97], [4.82, 4.82, 13.97], [4.82, 4.82, 16.24], [-0.0, 9.64, 16.24], [3.22, 3.22, 18.5], [-1.61, 11.24, 18.55], [-1.59, 11.23, 20.76], [-3.21, 9.65, 20.93], [-3.2, 9.65, 23.27], [-1.57, 11.21, 22.95], [4.82, 8.03, 7.13], [3.22, 6.43, 7.09], [0.01, 3.22, 9.4], [-1.6, 1.61, 9.41], [4.82, 8.04, 11.69], [-3.21, 3.21, 11.69], [3.21, 6.43, 13.97], [4.82, 8.04, 13.97], [-1.61, 1.61, 16.24], [6.43, 6.43, 16.24], [3.22, 6.42, 18.5], [4.81, 8.04, 18.55], [4.8, 8.03, 20.76], [3.15, 6.39, 20.92], [3.42, 6.35, 23.2], [4.79, 8.02, 22.95], [1.95, 5.79, 40.91], [-0.62, 4.51, 40.91], [-1.27, 9.01, 38.85], [0.02, 6.43, 38.74], [-0.62, 4.51, 36.73], [1.95, 5.79, 36.73], [0.03, 6.43, 34.74], [1.31, 3.86, 34.61], [-0.62, 4.51, 32.5], [1.96, 5.79, 32.5], [0.03, 6.43, 30.42], [1.32, 3.86, 30.27], [-1.94, 7.08, 28.28], [0.67, 8.4, 28.28], [-1.27, 8.92, 26.17], [0.02, 6.44, 26.56], [-0.62, 10.94, 40.91], [-3.19, 9.65, 40.91], [2.59, 7.72, 38.85], [3.88, 5.15, 38.74], [-3.19, 9.65, 36.73], [-0.62, 10.93, 36.73], [3.88, 5.15, 34.74], [-1.26, 9.01, 34.61], [-3.19, 9.65, 32.5], [-0.61, 10.94, 32.5], [3.89, 5.15, 30.45], [-1.26, 9.01, 30.27], [1.99, 5.79, 28.28], [4.5, 7.1, 28.26], [2.51, 7.73, 26.16], [3.92, 5.16, 26.31], [0.66, 1.94, 40.91], [4.53, 7.08, 40.91], [-2.55, 5.15, 38.85], [-1.26, 2.58, 38.74], [4.52, 7.08, 36.73], [0.67, 1.93, 36.73], [-1.26, 2.58, 34.74], [-6.4, 6.43, 34.61], [4.53, 7.08, 32.5], [0.67, 1.94, 32.5], [-1.26, 2.58, 30.45], [-6.4, 6.43, 30.25], [-3.19, 3.22, 28.22], [-0.62, 4.47, 28.28], [-2.46, 5.14, 26.17], [-1.25, 2.54, 26.31], [-1.91, 7.08, 40.91], [-4.47, 5.79, 40.91], [1.31, 3.86, 38.85], [-3.83, 7.72, 38.74], [-4.48, 5.79, 36.73], [-1.91, 7.08, 36.73], [-3.83, 7.72, 34.74], [-2.55, 5.15, 34.61], [-4.47, 5.79, 32.5], [-1.9, 7.08, 32.5], [-3.83, 7.72, 30.45], [-2.55, 5.14, 30.27], [0.69, 1.97, 28.26], [-3.19, 9.65, 28.22], [1.32, 3.95, 26.17], [-3.87, 7.71, 26.31], [-3.2, 3.22, 40.91], [0.67, 8.36, 40.91], [-6.41, 6.44, 38.85], [1.31, 10.29, 38.74], [0.66, 8.36, 36.73], [-3.19, 3.22, 36.73], [1.31, 10.29, 34.74], [2.6, 7.72, 34.61], [0.67, 8.36, 32.5], [-3.19, 3.22, 32.5], [1.31, 10.29, 30.45], [2.61, 7.72, 30.27], [-0.63, 10.9, 28.26], [-4.44, 5.77, 28.26], [-6.4, 6.43, 26.39], [1.3, 10.33, 26.31]], "relaxed_positions_A": [[-1.61, 4.82, 7.13], [-3.21, 3.21, 7.09], [0.01, 6.43, 9.4], [-1.6, 4.83, 9.41], [-1.61, 4.82, 11.69], [-3.21, 6.43, 11.69], [-3.21, 3.21, 13.97], [-1.61, 4.82, 13.97], [-1.61, 4.82, 16.24], [0.0, 3.21, 16.24], [3.22, 9.64, 18.54], [-1.6, 4.84, 18.56], [-1.64, 4.84, 20.9], [-3.21, 3.22, 20.83], [-3.21, 3.22, 23.36], [-1.94, 5.05, 23.89], [-1.61, 8.03, 7.13], [-3.21, 6.43, 7.09], [0.01, 9.65, 9.4], [-1.6, 8.04, 9.41], [-1.61, 8.04, 11.69], [3.21, 3.21, 11.69], [-3.21, 6.43, 13.97], [-1.61, 8.04, 13.97], [-1.61, 8.04, 16.24], [0.0, 6.43, 16.24], [-3.2, 6.44, 18.54], [-1.59, 8.03, 18.56], [-1.59, 8.07, 20.89], [-3.14, 6.47, 20.85], [-3.42, 6.53, 23.29], [-1.36, 8.38, 23.9], [-4.82, 8.03, 7.13], [-6.43, 6.43, 7.09], [-3.21, 9.65, 9.4], [-4.81, 8.04, 9.41], [1.61, 1.61, 11.69], [0.0, 3.21, 11.69], [0.0, 0.0, 13.97], [1.61, 1.61, 13.97], [1.61, 1.61, 16.24], [-3.21, 6.43, 16.24], [0.0, 0.0, 18.48], [1.61, 1.62, 18.5], [1.6, 1.63, 20.75], [0.0, 0.0, 20.69], [0.0, 0.0, 22.97], [1.59, 1.66, 22.88], [1.61, 4.82, 7.13], [0.0, 3.21, 7.09], [3.22, 6.43, 9.4], [1.61, 4.83, 9.41], [1.61, 4.82, 11.69], [0.0, 6.43, 11.69], [0.0, 3.21, 13.97], [1.61, 4.82, 13.97], [1.61, 4.82, 16.24], [3.21, 3.21, 16.24], [-0.01, 3.22, 18.54], [1.59, 4.83, 18.56], [1.6, 4.79, 20.89], [-0.04, 3.29, 20.85], [-0.09, 3.01, 23.28], [1.39, 4.48, 23.9], [1.61, 8.03, 7.13], [0.0, 6.43, 7.09], [-3.21, 3.22, 9.4], [1.61, 8.04, 9.41], [1.61, 8.04, 11.69], [0.0, 9.64, 11.69], [0.0, 6.43, 13.97], [1.61, 8.04, 13.97], [1.61, 8.04, 16.24], [3.21, 6.43, 16.24], [0.0, 6.43, 18.56], [1.6, 8.02, 18.56], [1.65, 8.03, 20.89], [0.01, 6.43, 21.2], [0.01, 6.43, 23.62], [1.96, 7.81, 23.9], [1.61, 11.25, 7.13], [0.0, 9.64, 7.09], [-3.21, 6.43, 9.4], [-4.81, 4.83, 9.41], [1.61, 11.25, 11.69], [0.0, 0.0, 11.69], [0.0, 9.64, 13.97], [-4.82, 4.82, 13.97], [1.61, 11.25, 16.24], [-3.21, 3.21, 16.24], [0.01, 9.64, 18.54], [-4.81, 4.82, 18.5], [-4.8, 4.84, 20.75], [0.05, 9.58, 20.85], [0.11, 9.86, 23.28], [-4.76, 4.85, 22.88], [-1.61, 11.25, 7.13], [-3.21, 9.64, 7.09], [-6.42, 6.43, 9.4], [-1.6, 11.25, 9.41], [4.82, 4.82, 11.69], [3.21, 6.43, 11.69], [3.21, 3.21, 13.97], [4.82, 4.82, 13.97], [4.82, 4.82, 16.24], [0.0, 9.64, 16.24], [3.22, 3.22, 18.54], [-1.61, 11.24, 18.5], [-1.59, 11.23, 20.75], [-3.21, 9.64, 20.83], [-3.2, 9.64, 23.36], [-1.58, 11.2, 22.87], [4.82, 8.03, 7.13], [3.22, 6.43, 7.09], [0.01, 3.22, 9.4], [-1.6, 1.61, 9.41], [4.82, 8.04, 11.69], [-3.21, 3.21, 11.69], [3.21, 6.43, 13.97], [4.82, 8.04, 13.97], [-1.61, 1.61, 16.24], [6.43, 6.43, 16.24], [3.21, 6.42, 18.54], [4.81, 8.04, 18.5], [4.81, 8.03, 20.75], [3.15, 6.39, 20.85], [3.43, 6.33, 23.28], [4.78, 8.02, 22.88], [1.94, 5.79, 40.96], [-0.62, 4.5, 40.96], [-1.27, 9.0, 38.91], [0.02, 6.43, 38.8], [-0.63, 4.51, 36.78], [1.94, 5.79, 36.78], [0.02, 6.43, 34.79], [1.3, 3.86, 34.66], [-0.62, 4.5, 32.55], [1.95, 5.79, 32.55], [0.02, 6.43, 30.41], [1.31, 3.86, 30.3], [-1.94, 7.07, 28.28], [0.66, 8.4, 28.28], [-1.29, 8.96, 26.2], [0.02, 6.43, 26.54], [-0.63, 10.93, 40.96], [-3.2, 9.65, 40.96], [2.58, 7.72, 38.91], [3.87, 5.15, 38.8], [-3.2, 9.65, 36.78], [-0.63, 10.93, 36.78], [3.88, 5.15, 34.79], [-1.27, 9.0, 34.66], [-3.2, 9.65, 32.55], [-0.62, 10.94, 32.55], [3.88, 5.15, 30.45], [-1.27, 9.01, 30.3], [1.98, 5.79, 28.28], [4.5, 7.09, 28.28], [2.54, 7.74, 26.2], [3.92, 5.15, 26.25], [0.66, 1.93, 40.96], [4.52, 7.08, 40.96], [-2.56, 5.15, 38.91], [-1.27, 2.58, 38.8], [4.51, 7.08, 36.78], [0.66, 1.93, 36.78], [-1.27, 2.58, 34.79], [-6.41, 6.43, 34.66], [4.52, 7.08, 32.55], [0.66, 1.94, 32.55], [-1.27, 2.57, 30.45], [-6.41, 6.43, 30.28], [-3.19, 3.22, 28.26], [-0.62, 4.47, 28.28], [-2.51, 5.13, 26.2], [-1.26, 2.54, 26.25], [-1.92, 7.08, 40.96], [-4.48, 5.79, 40.96], [1.3, 3.86, 38.91], [-3.84, 7.72, 38.8], [-4.49, 5.79, 36.78], [-1.91, 7.08, 36.78], [-3.84, 7.72, 34.79], [-2.55, 5.15, 34.66], [-4.48, 5.79, 32.55], [-1.91, 7.08, 32.55], [-3.84, 7.72, 30.45], [-2.55, 5.14, 30.3], [0.68, 1.96, 28.28], [-3.19, 9.65, 28.26], [1.32, 3.91, 26.2], [-3.88, 7.71, 26.25], [-3.2, 3.22, 40.96], [0.66, 8.36, 40.96], [-6.42, 6.43, 38.91], [1.3, 10.29, 38.8], [0.66, 8.36, 36.78], [-3.2, 3.22, 36.78], [1.3, 10.29, 34.79], [2.59, 7.72, 34.66], [0.66, 8.36, 32.55], [-3.19, 3.22, 32.55], [1.31, 10.29, 30.45], [2.59, 7.73, 30.3], [-0.64, 10.91, 28.28], [-4.46, 5.77, 28.28], [-6.41, 6.43, 26.41], [1.3, 10.33, 26.25]], "largest_force_eV_per_A": 0.016}, "run_times": ["structure search with the learned potential PET-MAD and D3 (208 atoms): 270 s on 16 vCPUs (AMD EPYC).", "r²SCAN+rVV10 potentials and edges of a bulk crystal in our DFT code (2 atoms): 4 s on 16 vCPUs (AMD EPYC).", "HSE06 band edges of a bulk crystal in our DFT code (2 atoms): 6 s on 16 vCPUs (AMD EPYC).", "r²SCAN+rVV10 relaxation of a slab in our DFT code, 4 runs (80 to 208 atoms): 46 to 802 s each on 16 vCPUs (AMD EPYC, Intel Xeon).", "r²SCAN+rVV10 single point of a slab in our DFT code, 5 runs (80 to 208 atoms): 54 to 844 s each on 16 vCPUs (Intel Xeon).", "r²SCAN+rVV10 relaxation of a slab in our DFT code (208 atoms): 2,085 s on 16 vCPUs (Intel Xeon)."]}